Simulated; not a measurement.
{"formula": "Ru5Zn2B4", "space_group": "Pbam", "property": "plasma frequency and Fermi velocity", "method": {"name": "r²SCAN", "program": "The DFT code and BoltzTraP2 26.3.1", "known_error": "In our tests on 28 metals, its plasma frequencies missed the measured ones by 13% in the median and were mostly too high, most of all in the magnets Fe and FeSn, at 1.7 and 2.6 times the measured."}, "notes": ["BoltzTraP2 interpolated the bands from 1035 irreducible k-points. The sums over the Fermi surface are at 300 K, without spin–orbit coupling. The plasma frequency is Drude's, unscreened. All electrons are taken to have one mean free path λ, which isn't calculated. Correlations that make electrons heavier are left out."], "values": {"plasma_frequency_eV": 3.01, "rms_fermi_velocity_1e5_m_per_s": 3.14, "resistivity_times_mean_free_path_1e-16_ohm_m2": 19.7, "lowest_plasma_frequency_eV": 2.6, "highest_plasma_frequency_eV": 3.53, "resistivity_times_mean_free_path_along_best_axis_1e-16_ohm_m2": 14.2, "resistivity_times_mean_free_path_along_worst_axis_1e-16_ohm_m2": 26.3}, "structure": {"cell": {"a": 8.274, "b": 9.964, "c": 2.92}, "sites": [["Ru", "2a", 0, 0, 0], ["Ru", "4g", 0.1238, 0.2671, 0], ["Ru", "4g", 0.1525, 0.5517, 0], ["Zn", "4h", 0.1288, 0.8093, 0.5], ["B", "4h", 0.0452, 0.4125, 0.5], ["B", "4h", 0.1504, 0.104, 0.5]], "relaxed_in": "r²SCAN", "starting_structure": "a guess, made by putting other elements into another crystal's structure, and relaxing or resizing it with learned potentials"}, "ground_state": {"method": "r²SCAN", "program": "dft", "energy_above_hull_meV_per_atom": 43, "magnetic_order": "none"}, "notes_on_the_results": {"notes": ["The plasma frequency is 3.53 eV along c, 2.82 along b and 2.60 along a, with a root mean square of 3.01. On their own k-mesh, these sums have 0.39 states per eV and atom at the Fermi level.", "The resistivity times λ is 14.2 × 10⁻¹⁶ Ω m² along c, 22.6 along b and 26.3 along a, with a harmonic mean of 19.7."]}, "run_times": {"this_property": ["r²SCAN single point with band energies, 8 runs (22 atoms, 180 k-points): from 15 s (bands at 159 k-points) to 70 s (bands at 320 k-points) on 16 vCPUs, summing to 5.3 min.", "BoltzTraP2, band interpolation and Boltzmann transport, 4 runs (22 atoms, 10 bands): from 2 s (69 irreducible k-points) to 8 s (1,035 irreducible k-points) on 4 vCPUs (AMD EPYC), summing to 16 s.", "Together these used 87 vCPU-minutes."]}}